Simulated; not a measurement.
{"reaction": "Sc(acac)3 + CH3OH → Sc(CH3O)(acac)2 + Hacac", "what": "Protolysis in the gas: the CH3O of CH3OH takes the place of acac on Sc, and that leaves with its H.", "abbreviations": {"Hacac": "acetylacetone (enol), C5H8O2", "acac": "acetylacetonate, C5H7O2"}, "about": "One reaction of two uncharged molecules in the gas. The first is a precursor for atomic layer or chemical vapour deposition, a fragment of one or the product of its earlier exchanges, and the other a co-reactant, etchant, by-product or radical that it may meet. Such reactions run where doses overlap, and are only analogues of those on a surface. The reaction was listed by rule, so the same pair may react faster in another way, and its molecules may never have been made. Each is taken as a monomer, though some, such as BH3 and many of Al's, dimerise. Formulas show which atoms are joined, and no multiple bonds.", "method": {"program": "PySCF 2.15.1, in Gaussian basis sets with density fitting. Elements beyond Kr have scalar-relativistic core potentials, and lighter ones no relativity.", "search": "The learned potential OrbMol-v2 searched each molecule's shapes, conformers and spins. It sought the path from random guesses with the bonds half made, and by drawing the free molecules together, and followed each saddle down on both sides. Isomers of one complex are taken to interconvert freely.", "structures": "The lowest few forms of each molecule and the lowest path's saddles were relaxed in ωB97X-D3(BJ), in def2-TZVP with def2-SVP on C and H. So were that path's intermediates, and the reactants' complex and the deepest one where the potential binds them by over 34 kJ/mol, in one whole spin. That functional also gave the harmonic vibrations (by finite differences), the dipoles, the Mayer bond orders and the Hirshfeld charges, whose free atoms are spherical, spin-restricted Hartree–Fock ones.", "energies": "Single points on those structures in def2-TZVPD, with no counterpoise correction. ωB97M-V is the main method, and each molecule has the spin that is lowest in it. Open shells are unrestricted, and so is a singlet saddle, pair's complex or molecule with a partly filled d shell, where ωB97X-D3(BJ) finds that lower. Those states were tested for stability only in that functional, from which the others start. The d⁰ molecules of Cr, Ru and Os were tested too, unless a doubt says otherwise, but are taken as open shells only where all four functionals prefer that by 8 kJ/mol or more, since exact exchange favours it. Other singlet molecules are restricted and untested. r²SCAN has no exact exchange, and usually puts barriers too low. Spin–orbit coupling is left out, but for the levels of free O, OH and halogen atoms, which are from separate first-order PBE0 runs in our DFT code.", "thermal_terms": "Ideal gases at 1 bar, of rigid rotors with unscaled harmonic vibrations, each in one conformer. The entropy of modes under about 100 cm⁻¹ is damped by Grimme's formula. All the methods share these terms.", "rates": "Transition-state theory from the free reactants over each saddle, with Eckart's tunnelling. That is in series with their meeting, as hard spheres 5 Å across, and with the products' parting, by detailed balance with such a meeting (or for a single product, with its falling apart at kT/h). They're forward rates, in the limit of high pressure, with any complex in a steady state. An error of 10 kJ/mol changes one eightfold at 300 °C. The shared entropies' error can be tenfold too, and isn't in the spread."}, "known_errors": ["Against measurements on small molecules, ωB97M-V missed three of our five marks. Its reaction enthalpies are off by 7 kJ/mol on average (8%) in 27 cases with no transition metal, which passed, and by 20 (24%) in 14 with one, which missed. Its 16 rates of abstraction are off threefold on average, which passed. Its 12 other rates are off twentyfold, and their changes between like cases by 106%, which missed. The worst are its only two of transition metals: Ti(NMe2)4 with NH3 is ten million times too slow, for no known reason, and Fe(CO)4 with H2, which changes spin, 20,000 times too fast. Its 20 activation energies are off by 7 kJ/mol (42%), which missed. In that order CCSD(T), which lacks that Ti case, is off by 6%, 16%, elevenfold, eightfold and 21%. Four more cases have no calculated rate. Nearly all the rates are of silanes and germanes, and none is of Mo, W, Ru, Rh or Ir, nor of an exchange between centres, a silylation, an addition to an oxo or a transfer of O.", "In 47 random cases with a rate, most of them small, a separate search from other random starts gave one over ten times higher in 1 (2%), by 300,000 times, and over ten times lower in 2.", "DFT refines only the potential's lowest saddle for a stage, unless that fails. "], "molecules": {"Sc(acac)3": {"spin": "singlet", "reacting_bonds": ["Sc–O 2.09 Å, order 0.46; summed over that group's 2 donor atoms, 0.92"], "charges_e": ["Sc +0.54"], "dipole_D": 0.1, "symmetry_number": 6}, "CH3OH": {"spin": "singlet", "reacting_bonds": ["H–O 0.96 Å, order 0.98"], "dipole_D": 1.78, "symmetry_number": 1}, "Sc(CH3O)(acac)2": {"spin": "singlet", "reacting_bonds": ["Sc–O 1.86 Å, order 0.89"], "charges_e": ["Sc +0.60"], "dipole_D": 1.79, "symmetry_number": 2}, "Hacac": {"spin": "singlet", "reacting_bonds": ["H–O 1.01 Å, order 0.86"], "dipole_D": 3.23, "symmetry_number": 1}}, "reaction_enthalpy_at_298_K_kJ_mol": {"ωB97M-V": 76.8, "PW6B95-D3(BJ)": 70.9, "PBE0-D3(BJ)": 67.3, "r²SCAN-D4": 68.9, "range": "9.5 kJ/mol, 13% of their mean size", "signs": "agree"}, "of_which_zero_point_kJ_mol": 0.8, "reaction_entropy_at_298_K_J_mol_K": 35.7, "ωB97M-V_reaction_free_energy_at_1_bar_kJ_mol": {"100 °C": 63.8, "200 °C": 60.8, "300 °C": 58.0, "400 °C": 55.4}, "paths": [{"whole_spin": "singlet", "tries": 76, "path": "The lowest found. A lower one may exist.", "stages": [{"no_barrier": "On the potential the free products can fall together into the reactants' complex with no barrier. ωB97X-D3(BJ) single points at 20 places on that approach, from +7 to -100 kJ/mol over those molecules in their lowest spins, show none over 4 kJ/mol, though one between two of them wouldn't show, and that functional and basis tend to bind more than ωB97M-V does."}], "lowest_complexes_found": [{"what": "the reactants' complex", "enthalpy_over_the_free_reactants_at_298_K_kJ_mol": {"ωB97M-V": -37.1, "PW6B95-D3(BJ)": -35.1, "PBE0-D3(BJ)": -36.3, "r²SCAN-D4": -37.3, "range": "2.2 kJ/mol, 6% of their mean size", "signs": "agree"}, "entropy_at_298_K_J_mol_K": -150.1, "parting": ["Sc–O 2.08 Å, order 0.45; summed over that group's 2 donor atoms, 0.82", "H–O 0.97 Å, order 0.94"], "forming": ["Sc–O 4.14 Å, order 0.00", "H–O 1.92 Å, order 0.04"], "charge_on_the_first_reactants_atoms_e": 0.06}]}], "rates": {"no_saddle": "The methods enter only by the reaction's free energy, so their agreement says nothing of the rate's error.", "°C": [100, 200, 300, 400], "log10_rate_constant_cm3_per_molecule_and_s": {"ωB97M-V": [-18.5, -16.3, -14.8, -13.8], "PW6B95-D3(BJ)": [-17.7, -15.6, -14.3, -13.3], "PBE0-D3(BJ)": [-17.2, -15.2, -13.9, -13.0], "r²SCAN-D4": [-17.4, -15.4, -14.1, -13.2], "range": [1.3, 1.1, 0.9, 0.8]}, "ωB97M-V_log10_chance_per_collision": [-9.1, -6.9, -5.5, -4.5], "ωB97M-V_limited_at_300_°C_by": "the products' parting, so this is only a ceiling, and the need to line up can make the real rate far lower"}, "run_times": ["search over shapes, conformers and spins, with the learned potential OrbMol-v2, 2 runs (34 to 43 atoms): 183 to 244 s each on 16 vCPUs (AMD EPYC).", "ωB97X-D3(BJ) relaxations and vibrations, and single points in four functionals, in PySCF, 2 runs (34 to 43 atoms): 4,755 to 12,445 s each on 32 vCPUs (AMD EPYC).", "search over shapes, conformers and spins, with the learned potential OrbMol-v2, 2 runs (6 to 15 atoms): 12 to 67 s each on 4 vCPUs (AMD EPYC).", "ωB97X-D3(BJ) relaxations and vibrations, and single points in four functionals, in PySCF (6 atoms): 31 s on 4 vCPUs (AMD EPYC).", "ωB97X-D3(BJ) relaxations and vibrations, and single points in four functionals, in PySCF (15 atoms): 399 s on 8 vCPUs (AMD EPYC).", "search for a reaction's path, with the learned potential OrbMol-v2 (49 atoms): 3,850 s on 16 vCPUs (AMD EPYC).", "ωB97X-D3(BJ) single points along a path, in PySCF (49 atoms): 2,312 s on 32 vCPUs (AMD EPYC).", "ωB97X-D3(BJ) relaxation of a complex, its vibrations, and single points in four functionals, in PySCF (49 atoms): 32,356 s on 32 vCPUs (AMD EPYC)."]}